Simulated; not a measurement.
{"series": "Pairs of S on a site of Si with a defect between the sites in silicon, at the charge 0", "what_changes": "the partner", "about": "These values are gathered from the members' own records, and the series may have further members that aren't given here. A pair of members is compared in the methods that have both. The methods disagree on it if two put it in opposite orders, each by more than any stated margin, and it's otherwise too close to tell if one is within that margin. Signs are counted likewise. A percentage is null where the mean size is within the margin. Agreement between methods doesn't show that they're right.", "quantities": [{"quantity": "the relaxation volume, in Å³", "methods_and_checks": ["Plane-wave PAW DFT, from supercells' stresses, with each method on its own lattice. Against measurements, and as a share of their mean size, HSE06 missed the volumes of 12 dopants in Si, Ge, GaAs and diamond by 20% on average, the pressure shifts of 16 levels in Si, Ge, GaAs and InP by 19%, and the traceless dipoles of 6 defects in Si and diamond by 26%, with every clear sign right. Most of those levels' shifts are largely the band's own. No other host was checked, and so no oxide or nitride."], "members": [{"member": "an interstitial Cl", "HSE06": 20.4, "DD-r²SCAN": 21.2, "r²SCAN": 21.2}, {"member": "an interstitial F", "HSE06": 9.5, "DD-r²SCAN": 9.6, "r²SCAN": 9.6}, {"member": "an interstitial H", "HSE06": 4.0, "DD-r²SCAN": 4.4, "r²SCAN": 4.3}, {"member": "an interstitial N", "HSE06": 9.5, "DD-r²SCAN": 9.8, "r²SCAN": 9.7}, {"member": "an interstitial Ni", "HSE06": 2.9, "DD-r²SCAN": 3.1, "r²SCAN": 3.2}, {"member": "an interstitial O", "HSE06": 4.0, "DD-r²SCAN": 4.3, "r²SCAN": 4.4}], "agreement": {"margin": 0.7, "all methods": {"on_each_member's_sign": {"agree": 6, "disagree": 0}, "on_each_pair's_order": {"agree": 13, "disagree": 0, "too_close_to_tell": 2}}, "DD-r²SCAN against HSE06": {"on_each_member's_sign": {"agree": 6, "disagree": 0}, "on_each_pair's_order": {"agree": 13, "disagree": 0, "too_close_to_tell": 2}, "mean_difference": 0.35, "mean_absolute_difference_as_percent_of_the_mean_size": 4.2, "mean_absolute_difference_in_changes_between_members_as_percent_of_their_mean_size": 3.7}, "r²SCAN against HSE06": {"on_each_member's_sign": {"agree": 6, "disagree": 0}, "on_each_pair's_order": {"agree": 13, "disagree": 0, "too_close_to_tell": 2}, "mean_difference": 0.35, "mean_absolute_difference_as_percent_of_the_mean_size": 4.2, "mean_absolute_difference_in_changes_between_members_as_percent_of_their_mean_size": 3.7}}}]}